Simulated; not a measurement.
{"series": "The 180° wall on (100), with the tetragonal pattern kept and the polar layers in register, moving so that each oxygen stays within its own tetrahedron of cations, in HfO₂, on its own relaxed lattice, with a defect at (0.5, 0, 0.5) and (0.25, −0.25, 0.75) of the non-polar parent's cell, in a supercell of 192 sites", "what_changes": "the defect", "about": "These values are gathered from the members' own records, and the series may have further members that aren't given here. A pair of members is compared in the methods that have both. The methods disagree on it if two put it in opposite orders, each by more than any stated margin, and it's otherwise too close to tell if one is within that margin. Signs are counted likewise. A percentage is null where the mean size is within the margin. Agreement between methods doesn't show that they're right.", "quantities": [{"quantity": "the defect's binding energy to the wall, in eV", "methods_and_checks": ["Plane-wave PAW DFT at 0 K in the DFT code. The structures are r²SCAN+rVV10's, and the other methods are single points on those, scaled to their own lattices. No measured binding energy was found. In cells of 1.5 to 2.25 times the area, those of 54 cases in wurtzites changed on average by 7% of their mean size (one more took another form), three in PbTiO₃ by 27% and nine in HfO₂ by 23%."], "members": [{"member": "Al in place of Hf paired with a vacancy of O, with a charge of +1", "note": "Deep in B the defect shifted 1 of the rows beside it by over a third of a reversal. The defect's own distortion blurs where the wall lies, so the wall's places are only numbered, as the bands join them. A wall can slide as it relaxes, and several starts can end as one, so the numbered places needn't be those where it was put, nor evenly spaced. A free wall's step shifts one domain by 0.7 Å against the other. The fixed cell hinders that, which favours places midway through a step. The clean barrier in this cell is 12% below that of the same wall in its narrowest cell, for equal areas. At its lowest place the wall is partway through a step. Holding it there costs more for a larger area, so the binding depends on the defects' spacing.", "r²SCAN+rVV10": 0.726, "r²SCAN": 0.643, "PBEsol": 0.596, "LDA": 0.65, "HSE06": 0.554}, {"member": "Y in place of Hf paired with a vacancy of O, with a charge of +1", "note": "At 2 of its places the flat wall was no minimum, and all or part of it moved with no barrier. A free wall's step shifts one domain by 0.7 Å against the other. The fixed cell hinders that, which favours places midway through a step. The clean barrier in this cell is 12% below that of the same wall in its narrowest cell, for equal areas.", "r²SCAN+rVV10": 0.616, "r²SCAN": 0.512, "PBEsol": 0.485, "LDA": 0.563, "HSE06": 0.45}], "agreement": {"margin": 0.02, "all methods": {"on_each_member's_sign": {"agree": 2, "disagree": 0}, "on_each_pair's_order": {"agree": 1, "disagree": 0}}, "r²SCAN against r²SCAN+rVV10": {"on_each_member's_sign": {"agree": 2, "disagree": 0}, "on_each_pair's_order": {"agree": 1, "disagree": 0}, "mean_difference": -0.0935, "mean_absolute_difference_as_percent_of_the_mean_size": 13.9, "mean_absolute_difference_in_changes_between_members_as_percent_of_their_mean_size": 19.1}, "PBEsol against r²SCAN+rVV10": {"on_each_member's_sign": {"agree": 2, "disagree": 0}, "on_each_pair's_order": {"agree": 1, "disagree": 0}, "mean_difference": -0.131, "mean_absolute_difference_as_percent_of_the_mean_size": 19.4, "mean_absolute_difference_in_changes_between_members_as_percent_of_their_mean_size": 0.9}, "LDA against r²SCAN+rVV10": {"on_each_member's_sign": {"agree": 2, "disagree": 0}, "on_each_pair's_order": {"agree": 1, "disagree": 0}, "mean_difference": -0.0645, "mean_absolute_difference_as_percent_of_the_mean_size": 9.6, "mean_absolute_difference_in_changes_between_members_as_percent_of_their_mean_size": 20.9}, "HSE06 against r²SCAN+rVV10": {"on_each_member's_sign": {"agree": 2, "disagree": 0}, "on_each_pair's_order": {"agree": 1, "disagree": 0}, "mean_difference": -0.169, "mean_absolute_difference_as_percent_of_the_mean_size": 25.2, "mean_absolute_difference_in_changes_between_members_as_percent_of_their_mean_size": 5.5}}}]}